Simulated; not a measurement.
{"material": "Fm-3m Pd(110) on Pnma YScO₃(100)", "family": "metals on semiconductors and insulators", "design": {"substrate": "YScO3", "film": "Pd", "fit": 1}, "method": "One abrupt interface between two stoichiometric slabs in vacuum, at 0 K, with the film strained to the substrate. Indices are on the axes of each space group's standard setting. Each crystal was relaxed beforehand in r²SCAN+rVV10 in VASP. The learned potential PET-MAD ranked its faces and endings, and with D3 chose the arrangement, and but for magnetic metals and some other magnets set the film's thinning and inner displacements and each slab's far face, which DFT holds as they are. r²SCAN+rVV10 in our DFT code (PAW, 480 eV, dipole correction) relaxed up to 6 Å on each side of the interface, and the same atoms of each slab alone, for up to three pairs of endings. The values are those of the pair with the highest work of separation less the cost of its two cuts, which is the potential's less what the bare slabs gain in DFT. Band edges are those of the unstrained bulk crystals in HSE06, plus any spin–orbit shift from r²SCAN in VASP, lined up by the atoms' potentials in each slab's middle, and followed to the interface along any field there.", "check_against_measurements": {"summary": "The barriers were compared with published measurements on 249 pairs, whatever face was measured and with a pair's two barriers related by its measured gap, and were 0.45 eV off for electrons and 0.53 for holes (root mean square), with the largest misses on wide gaps. Their differences between two substrates under one metal beat predicting none, though for electrons only narrowly without the gaps of over 5 eV, but those between two metals on one substrate didn't: they were 0.44 eV off against 0.38, though 70% of those measured at 0.2 eV or more had the right sign. The works were compared with those of 62 pairs, mostly from liquid drops on ceramics or glass and then raised by 28% (the median by which the solid metals' calculated surface energies exceed their liquids' measured surface tensions), and were 0.76 J/m² too high on average, most of all on nitrides, SiC and diamond, and their differences were worse than predicting none (1.04 against 0.54 J/m²). The dipole is unchecked. Where two metals' barriers were calculated to differ by 0.65 eV or more, the measured difference was typically a third of that, so a ranking of metals is the calculation's, and may not hold in real contacts. The 25 electron barriers that were calculated at 0.6 eV or less, with 1.5 eV or more for holes, were 0.5 eV too low on average. About a fifth of the library was added after this comparison: most of its magnets, ordered alloys and semimetals, every crystal of over 24 atoms, and those with Pr, Nd or a noble gas. Eleven electron barriers with those metals, seven of them Cr's, were then 0.77 eV off, or 0.43 without Cr on BN, which was 2.2 eV too low. Three more were stopped unfinished.", "properties": {"electron barrier": {"bar": "missed, with an error in a change of substrate of 0.63 eV, against a bar of 0.40 and 1.31 for predicting no change", "least_change_taken_as_resolved": "0.65 eV"}, "hole barrier": {"bar": "missed, with an error in a change of substrate of 0.80 eV, against a bar of 0.40 and 1.71 for predicting no change", "least_change_taken_as_resolved": "0.8 eV"}}, "failed": {"a barrier's change between two metals on one substrate": "an error of 0.44 eV, against a bar of 0.40 and 0.38 for predicting no change", "work of separation": "an error in a change of 1.04 J/m², against a bar of 0.45 and 0.54 for predicting no change"}}, "known_limit": "Against measurements of liquid metals on crystals with a gap, this method's works of separation did worse than predicting no change. They are those of ideal, clean faces, and can be many times the measured ones, above all on diamond, SiC and nitrides.", "warnings": ["Nothing tests how far the two crystals would react in time, or whether this interface could be grown. Other faces, endings or oxygen contents can give very different values."], "substrate": {"formula": "YScO3", "space_group": "Pnma", "lattice_lengths_A": [5.715, 7.888, 5.417], "face": "(100)", "cells_in_the_ending": 1, "outer_planes_before_relaxing": "O₂, YO at 0.8 Å, Sc₂ at 1.1 Å, YO at 1.4 Å", "on_the_relaxed_bare_face": "each element's outermost atom lies at a depth of 0.0 Å for O, 0.7 Å for Y and 0.9 Å for Sc", "hse06_gap_eV": 6.3, "r2scan_rvv10_gap_without_spin_orbit_coupling_eV": 5.03, "spin_orbit_coupling_included": true, "bare_ionisation_energy_eV": 7.09, "bare_electron_affinity_eV": 0.79}, "film": {"formula": "Pd", "space_group": "Fm-3m", "lattice_lengths_A": [3.897, 3.897, 3.897], "face": "(110)", "cells_in_the_ending": 1, "outer_planes_before_relaxing": "Pd, Pd at 1.4 Å, Pd at 2.8 Å", "note": "The lattice lengths are the unstrained crystal's, and the bare levels the strained film's.", "bare_work_function_eV": 4.89}, "fit": "4 cells of Pd(110) on 1 of YScO₃(100), with [1-10] along [001], in 42.7 Å² and 106 atoms; the film is strained by +1.2% and −1.7% in the plane and +0.2% along its normal", "values": {"electron_barrier_eV": 3.26, "hole_barrier_eV": 3.05, "work_of_separation_J_per_m2": 1.7, "shortest_distance_across_A": 2.03, "interface_dipole_eV": 0.84}, "standard_errors": {}, "definitions": {"electron_barrier_eV": "The substrate's conduction edge less the Fermi level.", "hole_barrier_eV": "The Fermi level less the substrate's valence edge.", "work_of_separation_J_per_m2": "The energy to part the interface into two relaxed slabs, with the film still strained.", "shortest_distance_across_A": "The shortest distance between an atom of the substrate and one of the film.", "interface_dipole_eV": "How far joining raises the film's levels against the substrate's, from where a common vacuum level puts them."}, "search": ["the learned potential PET-MAD, with D3's dispersion, relaxed 32 placings, and has a work of separation of 1.74 J/m² for this one", "YScO₃ ends, before relaxing and in one cell of its face, in O₂, YO at 0.8 Å, Sc₂ at 1.1 Å, YO at 1.4 Å"], "other_endings": [], "bonding": "shortest distance across 2.03 Å (Pd–O, the film's atom first); contacts within 1.17 times their covalent radii and 0.7 Å of both atoms' shortest: Pd–O 7.0 per nm² at 2.03–2.35 Å, Pd–Sc 4.7 per nm² at 2.84–2.86 Å, Pd–Y 2.3 per nm² at 3.12 Å", "structure": {"cell_A": [[5.417, 0.0, 0.0], [0.0, 7.888, 0.0], [0.0, 0.0, 44.8]], "symbols": "O O Y O Sc Sc O Y O O O O Y O Sc Sc O Y O O O O Y O Sc Sc O Y O O O O Y O Sc Sc O Y O O O O Y O Sc Sc O Y O O O O Y O Sc Sc O Y O O O O Y O Sc Sc O Y O O Pd Pd Pd Pd Pd Pd Pd Pd Pd Pd Pd Pd Pd Pd Pd Pd Pd Pd Pd Pd Pd Pd Pd Pd Pd Pd Pd Pd Pd Pd Pd Pd Pd Pd Pd Pd", "substrate_atoms": 70, "positions_from_the_learned_potential_A": [[3.43, 3.81, 6.74], [3.43, 0.14, 6.74], [2.8, 5.92, 7.41], [0.57, 1.97, 7.18], [5.25, 0.12, 7.59], [5.25, 3.83, 7.59], [4.91, 5.92, 7.75], [2.65, 1.98, 7.75], [1.57, 4.49, 8.69], [1.57, 7.35, 8.69], [4.4, 3.44, 9.34], [4.4, 0.51, 9.34], [0.15, 5.92, 10.01], [1.99, 1.97, 10.01], [2.67, 0.02, 10.38], [2.67, 3.92, 10.38], [3.39, 5.92, 10.62], [5.3, 1.97, 10.77], [1.04, 4.48, 11.52], [1.05, 7.35, 11.52], [3.73, 3.41, 12.13], [3.73, 0.53, 12.13], [2.61, 5.92, 12.87], [0.7, 1.97, 12.91], [0.0, 0.0, 13.23], [0.0, 3.94, 13.23], [4.71, 5.92, 13.56], [2.81, 1.97, 13.6], [1.68, 4.48, 14.34], [1.68, 7.36, 14.34], [4.39, 3.41, 14.99], [4.39, 0.53, 14.99], [0.1, 5.92, 15.73], [2.01, 1.97, 15.77], [2.71, 0.0, 16.09], [2.71, 3.94, 16.09], [3.41, 5.92, 16.42], [5.31, 1.97, 16.46], [1.03, 4.48, 17.19], [1.03, 7.36, 17.19], [3.73, 3.41, 17.85], [3.73, 0.53, 17.85], [2.61, 5.92, 18.59], [0.7, 1.97, 18.62], [0.0, 0.0, 18.95], [0.0, 3.94, 18.95], [4.71, 5.92, 19.28], [2.81, 1.97, 19.31], [1.68, 4.48, 20.05], [1.68, 7.36, 20.05], [4.38, 3.42, 20.68], [4.37, 0.55, 20.67], [0.12, 5.9, 21.43], [2.02, 1.98, 21.52], [2.73, 7.88, 21.8], [2.72, 3.94, 21.8], [3.42, 5.91, 22.13], [5.29, 1.99, 22.17], [1.03, 4.47, 22.91], [1.02, 7.36, 22.86], [3.82, 3.43, 23.52], [3.84, 0.55, 23.49], [2.7, 5.86, 24.31], [0.59, 1.96, 24.36], [0.09, 7.84, 24.61], [0.07, 4.0, 24.69], [4.77, 5.94, 25.02], [2.71, 1.95, 24.88], [1.94, 4.12, 25.47], [1.98, 7.67, 25.38], [4.42, 7.04, 38.06], [0.36, 5.07, 36.8], [4.42, 7.05, 35.38], [0.35, 5.07, 34.01], [4.41, 7.04, 32.66], [0.35, 5.08, 31.29], [4.43, 7.07, 29.88], [0.35, 5.09, 28.57], [4.47, 6.98, 27.13], [4.42, 3.1, 38.06], [0.36, 1.13, 36.8], [4.42, 3.1, 35.38], [0.35, 1.13, 34.01], [4.41, 3.1, 32.66], [0.35, 1.12, 31.28], [4.42, 3.08, 29.93], [0.37, 1.15, 28.47], [4.43, 3.09, 27.18], [1.71, 7.04, 38.06], [3.07, 5.07, 36.8], [1.71, 7.05, 35.38], [3.06, 5.07, 34.01], [1.71, 7.04, 32.66], [3.06, 5.08, 31.3], [1.72, 7.07, 29.92], [3.1, 5.08, 28.58], [1.77, 7.05, 27.3], [1.71, 3.1, 38.06], [3.07, 1.13, 36.8], [1.71, 3.1, 35.38], [3.06, 1.13, 34.01], [1.71, 3.1, 32.66], [3.06, 1.12, 31.29], [1.71, 3.09, 29.93], [3.1, 1.14, 28.48], [1.72, 3.2, 27.31]], "relaxed_positions_A": [[3.43, 3.81, 6.74], [3.43, 0.14, 6.74], [2.8, 5.92, 7.41], [0.57, 1.97, 7.18], [5.25, 0.12, 7.59], [5.25, 3.83, 7.59], [4.91, 5.92, 7.75], [2.65, 1.98, 7.75], [1.57, 4.49, 8.69], [1.57, 7.35, 8.69], [4.4, 3.44, 9.34], [4.4, 0.51, 9.34], [0.15, 5.92, 10.01], [1.99, 1.97, 10.01], [2.67, 0.02, 10.38], [2.67, 3.92, 10.38], [3.39, 5.92, 10.62], [5.3, 1.97, 10.77], [1.04, 4.48, 11.52], [1.05, 7.35, 11.52], [3.73, 3.41, 12.13], [3.73, 0.53, 12.13], [2.61, 5.92, 12.87], [0.7, 1.97, 12.91], [0.0, 0.0, 13.23], [0.0, 3.94, 13.23], [4.71, 5.92, 13.56], [2.81, 1.97, 13.6], [1.68, 4.48, 14.34], [1.68, 7.36, 14.34], [4.39, 3.41, 14.99], [4.39, 0.53, 14.99], [0.1, 5.92, 15.73], [2.01, 1.97, 15.77], [2.71, 0.0, 16.09], [2.71, 3.94, 16.09], [3.41, 5.92, 16.42], [5.31, 1.97, 16.46], [1.03, 4.48, 17.19], [1.03, 7.36, 17.19], [3.73, 3.41, 17.85], [3.73, 0.53, 17.85], [2.61, 5.92, 18.59], [0.7, 1.97, 18.62], [0.0, 0.0, 18.95], [0.0, 3.94, 18.95], [4.71, 5.92, 19.28], [2.81, 1.97, 19.31], [1.68, 4.48, 20.05], [1.68, 7.36, 20.05], [4.38, 3.42, 20.69], [4.37, 0.55, 20.67], [0.11, 5.9, 21.42], [2.02, 1.97, 21.52], [2.73, 7.88, 21.8], [2.72, 3.94, 21.8], [3.42, 5.91, 22.14], [5.29, 1.99, 22.17], [1.03, 4.47, 22.91], [1.02, 7.35, 22.86], [3.81, 3.42, 23.53], [3.83, 0.55, 23.5], [2.69, 5.85, 24.31], [0.59, 1.96, 24.34], [0.08, 7.82, 24.59], [0.05, 3.98, 24.69], [4.76, 5.93, 25.04], [2.69, 1.95, 24.89], [1.93, 4.11, 25.45], [1.96, 7.65, 25.38], [4.42, 7.06, 38.08], [0.36, 5.09, 36.82], [4.42, 7.06, 35.4], [0.35, 5.09, 34.03], [4.42, 7.06, 32.68], [0.36, 5.1, 31.31], [4.43, 7.09, 29.9], [0.37, 5.11, 28.58], [4.48, 6.99, 27.13], [4.42, 3.12, 38.08], [0.36, 1.14, 36.82], [4.42, 3.12, 35.4], [0.35, 1.14, 34.03], [4.42, 3.12, 32.68], [0.36, 1.14, 31.3], [4.43, 3.1, 29.95], [0.37, 1.17, 28.48], [4.45, 3.11, 27.19], [1.72, 7.06, 38.08], [3.07, 5.09, 36.82], [1.71, 7.06, 35.4], [3.06, 5.09, 34.03], [1.71, 7.06, 32.68], [3.07, 5.1, 31.31], [1.72, 7.08, 29.92], [3.12, 5.1, 28.59], [1.78, 7.09, 27.31], [1.72, 3.12, 38.08], [3.07, 1.14, 36.82], [1.71, 3.12, 35.4], [3.06, 1.14, 34.03], [1.71, 3.12, 32.68], [3.07, 1.14, 31.3], [1.72, 3.1, 29.94], [3.11, 1.16, 28.49], [1.74, 3.24, 27.32]], "largest_force_eV_per_A": 0.07}, "run_times": ["structure search with the learned potential PET-MAD and D3 (106 atoms): 125 s on 16 vCPUs (Intel Xeon).", "r²SCAN+rVV10 potentials and edges of a bulk crystal in our DFT code (20 atoms): 13 s on 16 vCPUs (AMD EPYC).", "HSE06 band edges of a bulk crystal in our DFT code (20 atoms): 14 s on 60 vCPUs (AMD EPYC).", "r²SCAN+rVV10 relaxation of a slab in our DFT code, 3 runs (36 to 106 atoms): 20 to 122 s each on 16 vCPUs (AMD EPYC, Intel Xeon).", "r²SCAN+rVV10 single point of a slab in our DFT code, 3 runs (36 to 106 atoms): 18 to 202 s each on 16 vCPUs (AMD EPYC)."]}